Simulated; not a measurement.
{"what": "One Ar atom of 25 eV hits a rearranged form of bare β-Si₃N₄(0001), along the normal, as an ion from a plasma would", "aimed_at": "a point 0.1 Å from the highest atom, which is N", "series": "Other records change one of the energy, the projectile, the angle, the aim and the surface.", "method": "Born–Oppenheimer dynamics on r²SCAN forces from plane-wave PAW DFT in VASP, at a cutoff of 400 eV, with the PAW files Si_GW, N_GW_new, H_GW and Ar_GW, the Γ point, Gaussian smearing of 0.08 eV and no dipole correction. Our script moved the atoms by velocity Verlet, with a varying time step. The slab was relaxed in r²SCAN, to forces of 0.02 eV/Å, and starts at rest, with no thermal or zero-point motion. The Ar arrives as a neutral atom with 25 eV far from the surface, and stands for an ion that has been neutralised on its way in. The atoms at the slab's back are on weak springs, with friction and a mass of at least 16 daltons, so that they take up the shock as a deep solid would. Atoms over 4.9 Å to the side of the first contact have a weaker friction, which takes up what would have spread sideways, unless the projectile has touched them or they're off their sites. Spin-polarised states are tried as atoms come loose. They're also tried every 70 steps while a bond is broken. If a trial's state is lower, and the atom or group that gains the moment is loose, that gets the difference back as motion, having been pulled back by too high a state. Otherwise the difference is lost. Whatever comes clear of the slab is taken out of the cell, and its energy is corrected for the rest of its way by calculating it and the slab apart. The run ends 60 fs after the last atom had 1 eV or was on its way out, or at a limit of time or steps. It goes on for up to 510 fs after the hardest collision while a halogen, or a projectile heavier than He, is driven in and most of the energy is potential, since it may then rebound. This one first stopped at 385 fs, and was continued in case a displaced atom had been slow only at its turning point. If a bond has changed, an atom other than H is over 2 Å from its place, or the slab has gained or lost an atom, it's then relaxed with its back held, which is a sudden quench.", "surface": "The slab was cut from the bulk crystal, with five atomic planes. Its lowest layers are held at the bulk's places, and their cut bonds are capped with H. Its top was annealed with the learned potential PET-MAD-S 1.6, and r²SCAN+rVV10 then chose among several forms. This is the cleaved face, whose threefold Si and twofold N atoms have states in the gap. The crystal's own narrow channels run straight through the slab, to its held back. All that, and any count in its name, describes the surface as it was first made. A further search with nothing added, on learned potentials and then in DFT, found a rearranged form, which is the start here. Its energy against the first, in eV a cell, is -1.51 in r²SCAN+rVV10, -1.93 in RPBE and -1.71 in rev-vdW-DF2. Back bonds broken: 3 Si–N. New ones: 9 Si–N. Pairs of tetrahedra that share an edge, which may be unusually reactive: 9, against 0 at first. A real surface needn't have this form. The cell is Si₄₅N₆₀H₁₈, over 150 Å², and 7.5 Å thick. Here only 60 atoms count as its back, and the rest are free.", "known_errors": "This is one trajectory, and no yield or mean. The first collision changes smoothly with the aim and the energy, but what leaves and what damage stays can change wholly with a shift of a few tenths of an Å, as a real surface's vibrations would bring. The surface is undamaged, where one under a plasma is soon disordered. The electrons stay in their ground state, so an ion's neutralisation energy and any heating of the electrons are left out. Along the part of its path that lies no more than 1 Å outside the slab, Lindhard and Scharff's formula puts the projectile's loss to them at 0.3 eV (1% of its energy), which is only a rough guide for so slow an atom, and ignores the slab's gap, which should lessen it. The usual cells' sizes and frictions were tested with the learned potential NEP89 and a ZBL repulsion, on 780 impacts of Ar at 25 to 75 eV on 13 surfaces, against cells of about 800 to 1,500 atoms, which for the amorphous ones were wider but no deeper. The projectile's fate was the same in 97%, and the energy that it kept differed by a mean 0.4% of the impact's. Where either cell lost an atom off its top, both lost as many in about 70%. The counts of broken bonds differed by 28% of their mean. This sort of impact hasn't been checked against measurements.", "depths": "Depths count down from the host's top, which is the highest atom of its own elements in the slab at rest, outside any loose molecule, and are negative above that. Bonds are judged by distance.", "first_atoms_near_the_line_of_flight_in_r²SCAN": [{"atom": "N", "depth_Å": 0.0, "off_the_line_by_Å": 0.1, "bonded_to": "2 Si", "its_shortest_bond_Å": 1.63, "Bader_charge_e": -2.14}, {"atom": "Si", "depth_Å": 0.61, "off_the_line_by_Å": 1.47, "bonded_to": "4 N", "its_shortest_bond_Å": 1.68, "Bader_charge_e": 3.01}, {"atom": "Si", "depth_Å": 0.66, "off_the_line_by_Å": 1.54, "bonded_to": "3 N", "its_shortest_bond_Å": 1.63, "Bader_charge_e": 2.9}, {"atom": "N", "depth_Å": 2.19, "off_the_line_by_Å": 1.48, "bonded_to": "3 Si", "its_shortest_bond_Å": 1.69, "Bader_charge_e": -2.32}], "outcome_in_r²SCAN": "The Ar is reflected, and keeps 1.33 eV (5.3% of its energy). Nothing else leaves within 534 fs. No bond is left broken or new.", "the_trajectory_in_r²SCAN": {"fs": 534, "steps": 221, "the_projectile's_greatest_depth_Å": -0.07, "its_closest_approaches_Å": {"N": 1.63, "Si": 2.15}, "what_came_clear": [{"what": "Ar", "through": "the top", "clear_after_fs": 326, "kinetic_energy_far_away_eV": 1.33, "degrees_from_the_normal": 47, "turned_by_degrees": 133, "cost_of_the_rest_of_its_way_when_taken_out_eV": 0.01}], "greatest_kinetic_energy_of_one_of_the_slab's_atoms_eV": {"Si": {"in_the_trajectory": 1.03, "from_a_head-on_collision_of_two_free_atoms": 24.24}, "N": {"in_the_trajectory": 11.52, "from_a_head-on_collision_of_two_free_atoms": 19.22}}, "where_the_energy_is_at_the_end_eV": {"the_motion_of_all_that_left": 1.33, "the_motion_of_all_that_stayed": 3.43, "potential_energy": 3.71, "taken_up_by_friction": 16.89, "lost_by_the_total's_error": -0.36}, "some_steps": {"columns": ["fs", "the projectile's depth, Å", "its kinetic energy, eV", "its nearest atom, Å", "the slab's kinetic energy, eV", "the potential energy, eV"], "rows": [[1.2, -3.37, 25.0, "N 3.37", 0.0, 0.0], [7.1, -2.72, 24.77, "N 2.72", 0.0, 0.22], [13.1, -2.07, 22.86, "N 2.10", 0.09, 2.03], [19.7, -1.44, 14.59, "N 1.66", 2.29, 8.13], [23.0, -1.19, 9.52, "N 1.64", 5.61, 9.89], [31.3, -0.78, 2.43, "N 2.18", 13.27, 9.28], [57.2, -0.27, 0.82, "Si 2.22", 7.29, 16.75], [97.9, -0.08, 0.3, "Si 2.41", 5.91, 16.14], [165.0, -0.7, 1.14, "N 2.91", 5.29, 12.23], [215.3, -1.49, 1.31, "N 3.51", 3.55, 11.61], [265.8, -2.33, 1.31, "N 3.36", 4.0, 9.57], [317.6, -3.21, 1.34, "N 3.64", 3.18, 8.86], [359.7, null, null, null, 2.78, 8.31], [526.2, null, null, null, 3.37, 3.94]]}}, "the_hardest_collision": {"about": "The step with the greatest force on the projectile, before anything had left. Its potential energy counts from the slab at rest and the projectile far away, and is a single point in each method on r²SCAN's structures.", "fs": 23.0, "depth_Å": -1.19, "nearest_atom": "N", "distance_Å": 1.64, "r²SCAN_force_eV_per_Å": 21.7, "the_projectile's_kinetic_energy_eV": 9.52, "potential_energy_eV": {"r²SCAN": 9.89, "r²SCAN+rVV10": 9.75, "PBEsol": 9.12, "RPBE": 10.05}, "the_methods'_spread": "0.93 eV, which is 4% of the impact's energy"}, "starting_structure": {"about": "36 atoms at and beneath the first contact, relaxed in r²SCAN. All places are in Cartesian Å, with x and y from the aim, and z from the host's top. The line of flight crosses x = y = 0 at z = -0.01.", "cell": [[-6.579, 11.395, 0.0], [-13.158, 0.0, 0.0], [0.0, 0.0, 21.5]], "r²SCAN_gap_on_these_k-points_eV": 3.24, "atoms": ["N -0.09 -0.03 0.00", "N 2.98 1.20 -0.46", "N -3.59 -2.60 -0.46", "N -1.18 2.58 -0.53", "N -1.18 -5.02 -0.53", "Si 1.47 0.09 -0.61", "Si -1.26 0.89 -0.66", "N 2.58 -1.25 -0.78", "N -3.99 2.55 -0.78", "Si 4.06 -0.11 -0.90", "Si -2.52 3.69 -0.90", "Si -2.52 -3.90 -0.90", "N 1.48 3.49 -1.71", "N 1.48 -4.11 -1.71", "N -5.10 -0.31 -1.71", "Si 2.40 -2.59 -1.86", "Si -4.18 1.21 -1.86", "N -2.51 0.62 -1.88", "N 4.07 -3.18 -1.88", "Si -0.24 3.17 -1.93", "Si -0.24 -4.43 -1.93", "Si 2.44 2.02 -1.94", "Si -4.14 -1.78 -1.94", "N -1.32 -3.10 -1.99", "N -1.32 4.50 -1.99", "N 1.25 0.79 -2.19", "N 1.81 -1.86 -3.36", "Si -1.49 -2.13 -3.39", "N -3.18 -1.81 -3.40", "N 3.40 1.99 -3.40", "N -0.74 2.26 -3.40", "N -0.70 -0.60 -3.42", "Si 0.99 -0.31 -3.44", "Si -1.70 0.80 -3.44", "N 1.47 0.51 -4.86", "N -2.73 0.90 -4.86"]}, "run_times": ["r²SCAN relaxation in VASP (123 atoms): 603 s on 32 vCPUs (Intel Xeon).", "single points of a free atom or molecule in VASP, in several spin states (r²SCAN) (1 atoms): 32 s on 16 vCPUs (AMD EPYC).", "a leg of a r²SCAN trajectory in VASP, 3 runs (124 atoms): 366 to 7,256 s each on 32 vCPUs (AMD EPYC).", "r²SCAN relaxation in VASP, after an impact (123 atoms): 1,116 s on 32 vCPUs (AMD EPYC).", "single points in VASP (r²SCAN, r²SCAN+rVV10, PBEsol, RPBE), 2 runs (123 to 124 atoms): 284 to 318 s each on 32 vCPUs (AMD EPYC).", "single points of a free atom or molecule in VASP, in several spin states (r²SCAN, r²SCAN+rVV10, PBEsol, RPBE) (1 atoms): 54 s on 16 vCPUs (AMD EPYC).", "r²SCAN single point in VASP, with Bader's charges by critic2 (123 atoms): 191 s on 32 vCPUs (Intel Xeon)."]}